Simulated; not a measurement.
{"property": "energy of slip along a plane", "host": "PdSi", "host_structure": "MnP-type", "slip": "slip by [0 1 0] on (1 0 1)", "series": ["The slip by [0 1 0] on (1 0 1) in MnP-type crystals", "Slip in MnP-type PdSi"], "definition": "It's the generalised stacking-fault energy: the excess over the perfect crystal, for each unit of area, as the crystal above a plane slips on that below. Its highest value is the unstable fault energy, and isn't a dislocation's Peierls barrier. On the straight path the atoms and the cell relax only along the normal. Its second half mirrors its first. On the free path they also relax sideways, at right angles to the vector. No atom relaxes along the vector, and the plane keeps its smallest cell, so a lower route may exist. This slip was chosen for its wide gap and short vector, and needn't be one that the crystal uses. Where the plane has unlike gaps between its layers of atoms, the curve is for one of them, which the structure shows.", "method": "r²SCAN, with plane waves and PAW, in a leaning periodic cell of 40 atoms with no vacuum, and one slip plane in its 21 Å. The learned potential PET-MAD mapped 143 shifts, up to 1.2 Å to either side of the straight path, in each of 3 gaps between atomic planes, and chose the gap. Its lowest route gave the free path's starts. The plane waves faded out smoothly about a cutoff of 390 eV, with Gaussian smearing of 0.2 eV, and energies are taken to zero width. It was relaxed on 10×4×2 (generalised) k-points, and its energy is on 16×7×2 (generalised). The DFT code's search for lower electronic states ran on each final structure, on the coarser mesh, and included magnetic ones. PBEsol, RPBE and LDA repeated the highest points as single points on r²SCAN's structures, at 360, 360 and 360 eV. The structures were scaled by 0.995 for PBEsol, 1.013 for RPBE and 0.988 for LDA, which brings the pure host to that functional's own volume. There is no spin–orbit coupling, and no vibration or temperature. Neighbours are listed out to 2.97 Å, or to 1.22 times the nearest one's distance if that is more.", "known_errors": "The energy of slip hasn't been checked against measurements. Cells half as long again moved six curves' tops by 0.3% on average. A search on a wider grid, with about four times the points, found no lower unbroken path for any of 20 curves drawn at random.", "geometry_r2SCAN": {"vector_in_the_printed_cells_ang": [-3.446, 0.0, 0.0], "its_length_ang": 3.446, "gap_between_the_atomic_planes_ang": 1.554}, "straight_path": {"highest_energy_mJ_per_m2": {"r2SCAN": 1041, "PBEsol": 1133, "RPBE": 912, "LDA": 1162}, "agreement": "The methods agree on the sign. They span 250, or 24% of their mean size.", "its_share_of_the_vector": 0.5, "steepest_slope_r2SCAN_GPa": 9.55, "curve_r2SCAN": {"share_of_the_vector": [0.083, 0.167, 0.25, 0.333, 0.417, 0.5], "energy_mJ_per_m2": [133, 397, 651, 857, 994, 1041], "restoring_stress_GPa": [8.07, 9.34, 8.04, 6.07, 3.24, 0.0], "expansion_along_the_normal_ang": [0.04, 0.12, 0.22, 0.31, 0.38, 0.42], "shortest_distance_across_the_plane_ang": ["Pd–Si 2.47", "Si–Pd 2.44", "Si–Pd 2.43", "Si–Pd 2.42", "Si–Pd 2.42", "Pd–Si 2.42"]}, "at_the_highest_point_r2SCAN": {"on_the_coarser_mesh_mJ_per_m2": 1055, "nearest_inequivalent_atoms": [{"element": "Si", "height_ang": -3.27, "neighbours_ang": "1 Pd at 2.401, 1 Pd at 2.446, 2 Pd at 2.473, 2 Pd at 2.613, 2 Si at 2.749", "bader_charge_e": 0.72}, {"element": "Si", "height_ang": -2.71, "neighbours_ang": "2 Pd at 2.399, 1 Pd at 2.440, 1 Pd at 2.541, 2 Pd at 2.604, 2 Si at 2.811", "bader_charge_e": 0.75}, {"element": "Si", "height_ang": -1.69, "neighbours_ang": "1 Pd at 2.455, 2 Pd at 2.519, 2 Pd at 2.603, 2 Si at 2.811", "bader_charge_e": 0.5}, {"element": "Si", "height_ang": -1.24, "neighbours_ang": "1 Pd at 2.419, 1 Pd at 2.428, 2 Pd at 2.457, 1 Pd at 2.578, 2 Si at 2.749", "bader_charge_e": 0.62}, {"element": "Pd", "height_ang": -1.13, "neighbours_ang": "1 Si at 2.401, 2 Si at 2.457, 2 Si at 2.519, 1 Pd at 2.817, 1 Pd at 2.831", "bader_charge_e": -0.71}, {"element": "Pd", "height_ang": -1.09, "neighbours_ang": "2 Si at 2.399, 1 Si at 2.419, 1 Si at 2.428, 1 Si at 2.455, 1 Pd at 2.798, 1 Pd at 2.829", "bader_charge_e": -0.79}], "cell_ang": [[3.446, 0.0, 0.0], [0.0, 8.297, 0.0], [-1.723, 2.189, 21.069]], "atoms_ang": ["Pd 0.862 7.026 0.710", "Pd 2.585 2.900 0.745", "Si 0.862 1.153 0.992", "Si 0.862 4.647 1.581", "Si 2.585 6.623 2.424", "Si 2.585 1.821 3.067", "Pd 0.862 8.370 3.263", "Pd 2.585 4.244 3.292", "Pd 0.862 2.486 4.809", "Pd 2.585 6.657 4.834", "Si 0.862 4.909 5.140", "Si 0.862 8.404 5.703", "Si 2.585 2.082 6.718", "Si 2.585 5.577 7.175", "Pd 0.862 3.830 7.285", "Pd 2.585 8.000 7.323", "Pd 2.585 6.243 9.500", "Pd 0.862 2.116 9.539", "Si 2.585 8.666 9.648", "Si 2.585 3.864 10.105", "Si 0.862 5.839 11.120", "Si 0.862 9.334 11.683", "Pd -0.862 7.586 11.990", "Pd 0.862 3.460 12.014", "Pd -0.862 1.703 13.531", "Pd 0.862 5.873 13.560", "Si -0.862 4.126 13.756", "Si -0.862 7.620 14.399", "Si 0.862 9.596 15.242", "Si 0.862 4.794 15.832", "Pd -0.862 3.046 16.078", "Pd 0.862 7.217 16.113", "Pd -0.862 5.459 17.660", "Pd 0.862 9.630 17.681", "Si -0.862 7.882 17.923", "Si -0.862 3.080 18.512", "Si 0.862 5.055 19.380", "Si 0.862 8.550 19.970", "Pd -0.862 6.803 20.211", "Pd 0.862 2.676 20.232"]}}, "free_path": {"highest_energy_mJ_per_m2": {"r2SCAN": 972, "PBEsol": 1016, "RPBE": 815, "LDA": 1078}, "agreement": "The methods agree on the sign. They span 263, or 27% of their mean size.", "its_share_of_the_vector": 0.5, "curve_r2SCAN": {"share_of_the_vector": [0.083, 0.167, 0.25, 0.333, 0.417, 0.5, 0.583, 0.667, 0.75, 0.833, 0.917], "energy_mJ_per_m2": [130, 370, 599, 795, 937, 972, 937, 795, 599, 370, 130], "restoring_stress_GPa": [7.67, 8.31, 7.41, 6.14, 3.16, 0.0, -3.16, -6.14, -7.41, -8.31, -7.67], "expansion_along_the_normal_ang": [0.04, 0.12, 0.2, 0.26, 0.27, 0.23, 0.27, 0.26, 0.2, 0.12, 0.04], "move_to_the_side_ang": [0.01, 0.1, 0.22, 0.35, 0.57, 0.83, 0.57, 0.35, 0.22, 0.1, 0.01], "shortest_distance_across_the_plane_ang": ["Si–Pd 2.47", "Pd–Si 2.43", "Pd–Si 2.40", "Pd–Si 2.38", "Si–Pd 2.36", "Si–Pd 2.35", "Si–Pd 2.36", "Pd–Si 2.38", "Pd–Si 2.40", "Pd–Si 2.43", "Si–Pd 2.47"]}, "at_the_highest_point_r2SCAN": {"on_the_coarser_mesh_mJ_per_m2": 977, "nearest_inequivalent_atoms": [{"element": "Si", "height_ang": -3.18, "neighbours_ang": "1 Pd at 2.424, 2 Pd at 2.517, 2 Si at 2.565, 1 Pd at 2.578, 2 Pd at 2.596", "bader_charge_e": 0.51}, {"element": "Si", "height_ang": -2.6, "neighbours_ang": "2 Pd at 2.427, 1 Pd at 2.446, 1 Pd at 2.504, 2 Pd at 2.598, 2 Si at 2.804", "bader_charge_e": 0.7}, {"element": "Si", "height_ang": -1.54, "neighbours_ang": "1 Pd at 2.480, 2 Pd at 2.521, 2 Pd at 2.606, 2 Si at 2.804", "bader_charge_e": 0.51}, {"element": "Si", "height_ang": -1.39, "neighbours_ang": "1 Pd at 2.346, 1 Pd at 2.426, 1 Pd at 2.485, 2 Pd at 2.498, 2 Si at 2.565", "bader_charge_e": 0.57}, {"element": "Pd", "height_ang": -0.96, "neighbours_ang": "1 Si at 2.346, 2 Si at 2.427, 1 Si at 2.480, 1 Si at 2.485, 1 Pd at 2.834", "bader_charge_e": -0.74}, {"element": "Pd", "height_ang": -0.86, "neighbours_ang": "2 Si at 2.498, 2 Si at 2.521, 1 Si at 2.578, 1 Pd at 2.898, 1 Pd at 2.929, 2 Si at 3.029", "bader_charge_e": -0.5}], "cell_ang": [[3.446, 0.0, 0.0], [0.0, 8.297, 0.0], [-1.723, 1.363, 20.881]], "atoms_ang": ["Pd 0.862 7.095 0.884", "Pd 2.585 2.957 0.932", "Si 0.862 1.217 1.168", "Si 0.862 4.715 1.755", "Si 2.585 6.683 2.586", "Si 2.585 1.888 3.259", "Pd 0.862 8.439 3.447", "Pd 2.585 4.305 3.471", "Pd 0.862 2.513 5.044", "Pd 2.585 6.730 4.996", "Si 0.862 4.923 5.312", "Si 0.862 8.455 5.894", "Si 2.585 2.099 6.954", "Si 2.585 5.538 7.109", "Pd 0.862 3.808 7.636", "Pd 2.585 7.986 7.538", "Pd 2.585 5.557 9.455", "Pd 0.862 1.438 9.357", "Si 2.585 8.004 9.883", "Si 2.585 3.146 10.038", "Si 0.862 5.087 11.099", "Si 0.862 8.620 11.681", "Pd -0.862 6.813 11.997", "Pd 0.862 2.732 11.949", "Pd -0.862 0.940 13.522", "Pd 0.862 5.104 13.545", "Si -0.862 3.357 13.734", "Si -0.862 6.859 14.407", "Si 0.862 8.828 15.238", "Si 0.862 4.029 15.825", "Pd -0.862 2.289 16.061", "Pd 0.862 6.447 16.109", "Pd -0.862 4.692 17.649", "Pd 0.862 8.871 17.673", "Si -0.862 7.118 17.919", "Si -0.862 2.317 18.503", "Si 0.862 4.292 19.371", "Si 0.862 7.787 19.955", "Pd -0.862 6.035 20.201", "Pd 0.862 1.917 20.225"]}}, "perfect_crystal_r2SCAN": {"space_group": "Pnma (62)", "unstrained_cell_to_which_the_indices_refer": {"a_ang": 5.583, "b_ang": 3.446, "c_ang": 6.138, "alpha": 90.0, "beta": 90.0, "gamma": 90.0}, "bulk_modulus_at_fixed_shape_and_sites_GPa": 174, "atoms": [{"element": "Pd", "neighbours_ang": "1 Si at 2.437, 2 Si at 2.466, 1 Si at 2.529, 2 Si at 2.592, 2 Pd at 2.884, 2 Pd at 2.911", "bader_charge_e": -0.62}, {"element": "Si", "neighbours_ang": "1 Pd at 2.437, 2 Pd at 2.466, 1 Pd at 2.529, 2 Pd at 2.592, 2 Si at 2.758", "bader_charge_e": 0.62}]}, "run_times": ["r²SCAN relaxation of the perfect crystal, in the DFT code (8 atoms): 95 s on 8 vCPUs (AMD EPYC).", "a search of paths of slip on the learned potential PET-MAD (24 atoms): 124 s on 16 vCPUs (AMD EPYC).", "r²SCAN single points of the perfect crystal, in the DFT code (40 atoms): 228 s on 8 vCPUs (AMD EPYC).", "r²SCAN relaxations and single points along a slip, in the DFT code, 18 runs (40 atoms): 166 to 386 s each on 16 vCPUs (AMD EPYC).", "PBEsol search for the perfect crystal's volume, in the DFT code (8 atoms): 25 s on 8 vCPUs (AMD EPYC).", "PBEsol single points on r²SCAN's structures, in the DFT code (40 atoms): 178 s on 16 vCPUs (AMD EPYC).", "RPBE search for the perfect crystal's volume, in the DFT code (8 atoms): 33 s on 8 vCPUs (AMD EPYC).", "RPBE single points on r²SCAN's structures, in the DFT code (40 atoms): 181 s on 16 vCPUs (AMD EPYC).", "LDA search for the perfect crystal's volume, in the DFT code (8 atoms): 24 s on 8 vCPUs (AMD EPYC).", "LDA single points on r²SCAN's structures, in the DFT code (40 atoms): 147 s on 16 vCPUs (AMD EPYC)."]}